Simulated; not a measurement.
{"material": "Pm-3m HoRh(110) on P-43m Cu₃TaSe₄(110)", "family": "metals on semiconductors and insulators", "design": {"substrate": "Cu3TaSe4", "film": "HoRh", "fit": 1}, "method": "One abrupt interface between two stoichiometric slabs in vacuum, at 0 K, with the film strained to the substrate. Indices are on the axes of each space group's standard setting. Each crystal was relaxed beforehand in r²SCAN+rVV10 in VASP. The learned potential PET-MAD ranked its faces and endings, and with D3 chose the arrangement, and but for magnetic metals and some other magnets set the film's thinning and inner displacements and each slab's far face, which DFT holds as they are. r²SCAN+rVV10 in our DFT code (PAW, 480 eV, dipole correction) relaxed up to 6 Å on each side of the interface, and the same atoms of each slab alone, for up to three pairs of endings. The values are those of the pair with the highest work of separation less the cost of its two cuts, which is the potential's less what the bare slabs gain in DFT. Band edges are those of the unstrained bulk crystals in HSE06, plus any spin–orbit shift from r²SCAN in VASP, lined up by the atoms' potentials in each slab's middle, and followed to the interface along any field there.", "check_against_measurements": {"summary": "The barriers were compared with published measurements on 249 pairs, whatever face was measured and with a pair's two barriers related by its measured gap, and were 0.45 eV off for electrons and 0.53 for holes (root mean square), with the largest misses on wide gaps. Their differences between two substrates under one metal beat predicting none, though for electrons only narrowly without the gaps of over 5 eV, but those between two metals on one substrate didn't: they were 0.44 eV off against 0.38, though 70% of those measured at 0.2 eV or more had the right sign. The works were compared with those of 62 pairs, mostly from liquid drops on ceramics or glass and then raised by 28% (the median by which the solid metals' calculated surface energies exceed their liquids' measured surface tensions), and were 0.76 J/m² too high on average, most of all on nitrides, SiC and diamond, and their differences were worse than predicting none (1.04 against 0.54 J/m²). The dipole is unchecked. Where two metals' barriers were calculated to differ by 0.65 eV or more, the measured difference was typically a third of that, so a ranking of metals is the calculation's, and may not hold in real contacts. The 25 electron barriers that were calculated at 0.6 eV or less, with 1.5 eV or more for holes, were 0.5 eV too low on average. About a fifth of the library was added after this comparison: most of its magnets, ordered alloys and semimetals, every crystal of over 24 atoms, and those with Pr, Nd or a noble gas. Eleven electron barriers with those metals, seven of them Cr's, were then 0.77 eV off, or 0.43 without Cr on BN, which was 2.2 eV too low. Three more were stopped unfinished.", "properties": {"electron barrier": {"bar": "missed, with an error in a change of substrate of 0.63 eV, against a bar of 0.40 and 1.31 for predicting no change", "least_change_taken_as_resolved": "0.65 eV"}, "hole barrier": {"bar": "missed, with an error in a change of substrate of 0.80 eV, against a bar of 0.40 and 1.71 for predicting no change", "least_change_taken_as_resolved": "0.8 eV"}}, "failed": {"a barrier's change between two metals on one substrate": "an error of 0.44 eV, against a bar of 0.40 and 0.38 for predicting no change", "work of separation": "an error in a change of 1.04 J/m², against a bar of 0.45 and 0.54 for predicting no change"}}, "known_limit": "Against measurements of liquid metals on crystals with a gap, this method's works of separation did worse than predicting no change. They are those of ideal, clean faces, and can be many times the measured ones, above all on diamond, SiC and nitrides. Where our DFT code holds a lanthanide's 4f shell in the core, it uses pslibrary's PAW files with an added f projector. That projector was set by agreement with VASP, so a repeat in VASP isn't wholly independent.", "warnings": ["The 4f electrons of Ho are held in the core, as for a trivalent atom, by pslibrary's PAW files with an added f projector that was set by agreement with VASP.", "Nothing tests how far the two crystals would react in time, or whether this interface could be grown. Other faces, endings or oxygen contents can give very different values."], "caution": "Some of these results are doubtful; see the notes after them.", "substrate": {"formula": "Cu3TaSe4", "space_group": "P-43m", "lattice_lengths_A": [5.619, 5.619, 5.619], "face": "(110)", "cells_in_the_ending": 1, "outer_planes_before_relaxing": "CuSe, CuTaSe₂ at 2.0 Å (the cut goes through a plane of Cu₂Se₂, and leaves it partly filled, with CuSe)", "on_the_relaxed_bare_face": "each element's outermost atom lies at a depth of 0.0 Å for Se, 0.4 Å for Cu and 2.0 Å for Ta", "hse06_gap_eV": 2.39, "r2scan_rvv10_gap_without_spin_orbit_coupling_eV": 1.74, "spin_orbit_coupling_included": true, "bare_ionisation_energy_eV": 5.32, "bare_electron_affinity_eV": 2.92}, "film": {"formula": "HoRh", "space_group": "Pm-3m", "lattice_lengths_A": [3.374, 3.374, 3.374], "face": "(110)", "cells_in_the_ending": 1, "outer_planes_before_relaxing": "HoRh, HoRh at 2.4 Å", "on_the_relaxed_bare_face": "each element's outermost atom lies at a depth of 0.0 Å for Ho and 0.3 Å for Rh", "note": "The lattice lengths are the unstrained crystal's, and the bare levels the strained film's.", "bare_work_function_eV": 3.77}, "fit": "3 cells of HoRh(110) on 1 of Cu₃TaSe₄(110), with [1-11] along [001], in 44.7 Å² and 70 atoms; the film is strained by −3.9% and −3.9% in the plane and +4.3% along its normal", "values": {"electron_barrier_eV": 0.74, "hole_barrier_eV": 1.65, "work_of_separation_J_per_m2": 1.51, "shortest_distance_across_A": 2.5, "interface_dipole_eV": 0.1}, "standard_errors": {}, "definitions": {"electron_barrier_eV": "The substrate's conduction edge less the Fermi level.", "hole_barrier_eV": "The Fermi level less the substrate's valence edge.", "work_of_separation_J_per_m2": "The energy to part the interface into two relaxed slabs, with the film still strained.", "shortest_distance_across_A": "The shortest distance between an atom of the substrate and one of the film.", "interface_dipole_eV": "How far joining raises the film's levels against the substrate's, from where a common vacuum level puts them."}, "search": ["the learned potential PET-MAD, with D3's dispersion, relaxed 32 placings, and has a work of separation of 1.69 J/m² for this one", "Cu₃TaSe₄ ends, before relaxing and in one cell of its face, in CuSe, CuTaSe₂ at 2.0 Å (the cut goes through a plane of Cu₂Se₂, and leaves it partly filled, with CuSe)", "HoRh ends, before relaxing and in one cell of its face, in HoRh, HoRh at 2.4 Å", "the potential has no spin, and was given Y in place of Ho"], "other_endings": [], "bonding": "shortest distance across 2.50 Å (Rh–Cu, the film's atom first); contacts within 1.17 times their covalent radii and 0.7 Å of both atoms' shortest: Rh–Cu 4.5 per nm² at 2.50–2.56 Å, Rh–Se 4.5 per nm² at 2.50 Å, Ho–Cu 4.5 per nm² at 2.86–3.02 Å, Ho–Se 6.7 per nm² at 2.88–3.15 Å", "structure": {"cell_A": [[5.619, 0.0, 0.0], [0.0, 7.947, 0.0], [0.0, 0.0, 44.8]], "symbols": "Se Cu Cu Ta Se Se Se Cu Cu Se Cu Ta Se Se Se Cu Cu Se Cu Ta Se Se Se Cu Cu Se Cu Ta Se Se Se Cu Cu Se Cu Ta Se Se Cu Se Ho Rh Ho Rh Ho Rh Ho Rh Ho Rh Ho Rh Ho Rh Ho Rh Ho Rh Ho Rh Ho Rh Ho Rh Ho Rh Ho Rh Ho Rh", "substrate_atoms": 40, "positions_from_the_learned_potential_A": [[4.29, 4.2, 6.56], [3.06, 6.09, 7.05], [0.01, 4.0, 8.57], [2.81, 3.97, 8.52], [1.39, 6.02, 8.67], [1.41, 2.01, 8.5], [4.22, 0.0, 10.54], [2.75, 1.96, 10.52], [2.86, 5.93, 10.59], [4.2, 3.93, 10.54], [0.0, 0.0, 12.54], [2.81, 0.0, 12.54], [1.4, 2.0, 12.54], [1.4, 5.95, 12.54], [4.22, 3.97, 14.52], [2.81, 5.96, 14.53], [2.81, 1.99, 14.53], [4.22, 0.0, 14.54], [0.0, 3.97, 16.51], [2.81, 3.97, 16.51], [1.4, 5.97, 16.51], [1.4, 1.98, 16.51], [4.22, 0.0, 18.49], [2.81, 1.99, 18.5], [2.81, 5.96, 18.5], [4.22, 3.97, 18.51], [0.0, 0.0, 20.49], [2.81, 0.0, 20.49], [1.4, 2.0, 20.49], [1.4, 5.95, 20.49], [4.18, 3.92, 22.41], [2.86, 5.93, 22.41], [2.79, 1.96, 22.5], [4.23, 7.93, 22.49], [0.09, 3.85, 24.2], [2.86, 3.99, 24.49], [1.32, 5.93, 24.27], [1.52, 1.93, 24.57], [2.34, 6.18, 26.31], [4.49, 3.51, 26.31], [4.38, 7.46, 38.24], [1.57, 7.46, 37.92], [0.64, 0.84, 35.62], [5.32, 6.14, 35.71], [4.38, 7.46, 33.12], [1.57, 7.46, 33.12], [0.65, 0.86, 30.63], [5.32, 6.13, 30.55], [4.47, 7.49, 27.99], [1.65, 7.42, 28.38], [0.63, 4.81, 38.24], [3.45, 4.81, 37.92], [2.51, 6.13, 35.62], [1.57, 3.49, 35.71], [0.63, 4.81, 33.12], [3.44, 4.81, 33.12], [2.53, 6.13, 30.66], [1.54, 3.49, 30.52], [0.66, 4.8, 28.12], [3.4, 4.78, 28.18], [2.51, 2.16, 38.24], [5.32, 2.16, 37.92], [4.38, 3.49, 35.62], [3.44, 0.84, 35.71], [2.51, 2.16, 33.12], [5.32, 2.16, 33.12], [4.31, 3.46, 30.6], [3.46, 0.82, 30.52], [2.26, 1.96, 27.52], [5.18, 2.14, 28.31]], "relaxed_positions_A": [[4.29, 4.2, 6.56], [3.06, 6.09, 7.05], [0.01, 4.0, 8.57], [2.81, 3.97, 8.52], [1.39, 6.02, 8.67], [1.41, 2.01, 8.5], [4.22, 0.0, 10.54], [2.75, 1.96, 10.52], [2.86, 5.93, 10.59], [4.2, 3.93, 10.54], [0.0, 0.0, 12.54], [2.81, 0.0, 12.54], [1.4, 2.0, 12.54], [1.4, 5.95, 12.54], [4.22, 3.97, 14.52], [2.81, 5.96, 14.53], [2.81, 1.99, 14.53], [4.22, 0.0, 14.54], [0.0, 3.97, 16.51], [2.81, 3.97, 16.51], [1.4, 5.97, 16.51], [1.4, 1.98, 16.51], [4.22, 0.0, 18.49], [2.81, 1.99, 18.5], [2.81, 5.96, 18.5], [4.22, 3.97, 18.51], [0.0, 0.0, 20.49], [2.81, 0.0, 20.49], [1.4, 2.0, 20.49], [1.4, 5.95, 20.49], [4.2, 3.92, 22.42], [2.86, 5.91, 22.41], [2.8, 1.96, 22.51], [4.23, 7.93, 22.48], [0.1, 3.87, 24.24], [2.87, 4.0, 24.51], [1.33, 5.95, 24.25], [1.52, 1.94, 24.58], [2.32, 6.2, 26.3], [4.48, 3.5, 26.31], [4.38, 7.47, 38.18], [1.57, 7.47, 37.85], [0.63, 0.85, 35.55], [5.31, 6.15, 35.65], [4.37, 7.47, 33.05], [1.57, 7.47, 33.05], [0.65, 0.86, 30.61], [5.31, 6.13, 30.56], [4.43, 7.47, 28.05], [1.6, 7.41, 28.36], [0.63, 4.82, 38.18], [3.44, 4.82, 37.85], [2.5, 6.14, 35.55], [1.57, 3.5, 35.65], [0.63, 4.82, 33.05], [3.44, 4.82, 33.05], [2.52, 6.14, 30.62], [1.52, 3.49, 30.53], [0.64, 4.8, 28.15], [3.38, 4.78, 28.15], [2.5, 2.17, 38.18], [5.31, 2.17, 37.85], [4.38, 3.49, 35.55], [3.44, 0.85, 35.65], [2.5, 2.17, 33.05], [5.31, 2.17, 33.05], [4.3, 3.46, 30.58], [3.44, 0.83, 30.52], [2.28, 1.98, 27.64], [5.15, 2.16, 28.31]], "largest_force_eV_per_A": 0.03}, "notes_on_the_results": {"warnings": ["Cu₃TaSe₄'s bare levels, and so the dipole, are those of its partly filled plane, and may be far from a real surface's. So may the line-up, where the crystals hardly bond.", "The crystals have begun to react or mix, and the values include that. These atoms have lost at least half of their shortest bonds to their own crystal, and are bonded to the other: 1 Cu of Cu₃TaSe₄ (from Se to Rh)."]}, "run_times": ["structure search with the learned potential PET-MAD and D3 (70 atoms): 112 s on 16 vCPUs (AMD EPYC).", "r²SCAN+rVV10 potentials and edges of a bulk crystal in our DFT code (8 atoms): 5 s on 16 vCPUs (AMD EPYC).", "HSE06 band edges of a bulk crystal in our DFT code (8 atoms): 12 s on 16 vCPUs (AMD EPYC).", "r²SCAN+rVV10 relaxation of a slab in our DFT code, 3 runs (30 to 70 atoms): 64 to 224 s each on 16 vCPUs (Intel Xeon).", "r²SCAN+rVV10 single point of a slab in our DFT code, 3 runs (30 to 70 atoms): 70 to 375 s each on 16 vCPUs (Intel Xeon)."]}